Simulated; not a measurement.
{"property": "how strain changes a point defect's energies", "host": "wurtzite GaN", "formula": "GaN", "defect": "As on a site of N paired with a vacancy of N", "symbol": "As_N–v_N", "method": "Plane-wave PAW DFT, in a supercell of 300 sites with one k-point at Γ, Gaussian smearing of 0.01 eV and no symmetry, at 0 K and without vibrations, dispersion or spin–orbit coupling. Each charge starts from its own lowest site, structure and spin, which a search of many sites, rebonded shapes and random moves had found in r²SCAN and HSE06, without strain and with an older build. HSE06 relaxed the atoms to 0.005 eV/Å without strain, and to 0.01 at each strain of the series. DD-r²SCAN and r²SCAN each moved the atoms again, without strain. Each method has its own lattice and elastic constants, and its cutoff's middle is 510 eV in HSE06, 570 eV in DD-r²SCAN and 570 eV in r²SCAN. DD-r²SCAN is a dielectric-dependent global hybrid on r²SCAN, whose 18.4% of exact exchange is the inverse of r²SCAN's optical permittivity. G₀W₀ gives only the slope of the host's gap, on r²SCAN's orbitals and lattice and among 6×6×2 k-points, and warned that its gap or screening isn't converged. Each relaxed cell was searched for lower electronic states, with an open shell's net spin held. A strained one starts from the unstrained structure and magnetic order, so another form may come lower under strain. Dipoles come from the stress less the perfect supercell's, averaged over the defect's own symmetry. Charged formation energies have Kumagai and Oba's correction, with r²SCAN's static permittivity and its slope in the strain. Their dipoles take the band edge's own slope, in place of the program's estimated offset.", "known_error": "Against measurements, and as a share of their mean size, HSE06 missed the volumes of 12 dopants in Si, Ge, GaAs and diamond by 20% on average, the pressure shifts of 16 levels in Si, Ge, GaAs and InP by 19%, and the traceless dipoles of 6 defects in Si and diamond by 26%, with every clear sign right. Most of those levels' shifts are largely the band's own. No other host was checked, and so no oxide or nitride.", "definitions": "Strain and stress are positive in tension. The conventional cell's a lies along x and its b in the plane of x and y, and tensors are listed as xx, yy, zz, yz, xz and xy. The elastic dipole is minus the formation energy's slope in the strain, with the atoms' chemical potentials fixed. The relaxation volume is that energy's slope in the pressure, where 1 Å³ is 6.24 meV/GPa. It's the crystal's change of volume at a fixed number of sites. An atom's listed neighbours are only its nearest, and may leave out bonds that are over about a tenth longer. So these volumes and the series leave out the new site that a vacancy's atom may take elsewhere, which its formation volume and enthalpy would include. A charged defect's values depend on where its electrons go, and have the Fermi level tied to the valence band's top unless they name the conduction band. Where a strain splits either edge, dipoles and slopes take its mean, while the series takes the highest valence state and the lowest conduction one. Under biaxial strain the crystal is a film on the named plane with a free face, and under uniaxial stress a bar along the named direction with free sides, both by linear elasticity. Slopes are for the printed orientation under each equivalent plane or direction. The series takes at each sign the one that lowers the energy most, as if the defect could turn. Each charge is oriented and turned by itself, so the difference of two charges' printed slopes needn't be a level's. The values hold only for the printed form and its copies under the host's symmetry. Any form on an unlike site or along an unlike bond (basal instead of along c, or the reverse) wasn't strained, though it can lie close in energy and have slopes of the other sign.", "notes": ["By the search it can also take the charge +3, at which it wasn't strained."], "host_crystal": {"space_group": "P6_3mc", "a_b_c_Å": {"HSE06": [3.185, 3.185, 5.178], "DD-r²SCAN": [3.171, 3.171, 5.157], "r²SCAN": [3.184, 3.184, 5.184]}, "volume_per_atom_Å3": {"HSE06": 11.37, "DD-r²SCAN": 11.23, "r²SCAN": 11.38}, "bulk_modulus_GPa": {"HSE06": 199, "DD-r²SCAN": 209, "r²SCAN": 196}, "elastic_constants_in_HSE06_GPa": {"C11": 368, "C12": 134, "C13": 96, "C33": 402, "C44": 101, "C66": 117}, "band_gap_eV": {"HSE06": 3.22, "DD-r²SCAN": 3.81, "r²SCAN": 2.37}, "gap_under_pressure_meV_per_GPa": {"HSE06": 38.6, "DD-r²SCAN": 37.6, "r²SCAN": 35.7, "G₀W₀": 46.2}, "dipole_to_add_per_unit_charge_for_the_conduction_band_in_HSE06_eV": [5.9, 5.9, 11.2, 0.0, 0.0, 0.0]}, "states": [{"charge": 1, "net_spin_μB": 0, "structure_in_HSE06": {"point_group_within_0.1_Å": "1", "in_words": "One As has 4 Ga at 2.26 to 2.29 Å, and lies on a site of N, which in the perfect crystal has 4 neighbours at a mean 1.95 Å. A site of N, which in the perfect crystal has 4 neighbours at a mean 1.95 Å, is empty, with 1 Ga at 1.72 Å, 1 Ga at 1.93 Å and 2 Ga at 2.10 to 2.18 Å from its middle. The host's other largest moves are Ga by 0.45 Å and Ga by 0.34 Å.", "nearest_atoms_Å": ["As -1.53 0.01 -0.01", "Ga 0.36 1.03 0.74", "Ga 3.08 0.93 0.66", "Ga 1.51 -1.99 0.72", "Ga 1.52 0.02 -2.17", "Ga -1.67 -2.12 0.76", "Ga -1.67 -0.01 -2.28", "Ga -3.43 1.04 0.74"]}, "Bader_charges_and_volumes_in_HSE06": "As -1.02 e and 22.5 Å³; the perfect host's Ga +1.69 e and 9.1 Å³; the perfect host's N -1.69 e and 13.7 Å³", "elastic_dipole_eV": {"HSE06": [16.4, 22.3, 21.8, -0.7, 1.1, 1.4], "DD-r²SCAN": [16.8, 22.9, 22.5, -0.7, 1.1, 1.5], "r²SCAN": [16.1, 22.1, 21.5, -0.7, 1.1, 1.4]}, "relaxation_volume_Å3": {"HSE06": 16.3, "DD-r²SCAN": 15.9, "r²SCAN": 16.2}, "relaxation_volume_with_the_Fermi_level_at_the_conduction_band_Å3": {"HSE06": 22.4, "DD-r²SCAN": 21.9, "r²SCAN": 22.0}, "slopes_of_the_formation_energy": {"meV_per_%_of_biaxial_strain": {"(0 0 1)": {"HSE06": -282, "DD-r²SCAN": -288, "r²SCAN": -281}}, "meV_per_%_of_strain_under_uniaxial_stress": {"[1 0 0]": {"HSE06": -57, "DD-r²SCAN": -56, "r²SCAN": -55}, "[1 1 0]": {"HSE06": -132, "DD-r²SCAN": -134, "r²SCAN": -131}, "[0 1 0]": {"HSE06": -99, "DD-r²SCAN": -100, "r²SCAN": -98}}}}, {"charge": 0, "net_spin_μB": 1, "structure_in_HSE06": {"point_group_within_0.04_Å": "m", "in_words": "One As has 4 Ga at 2.26 to 2.31 Å, and lies 0.21 Å from a site of N, which in the perfect crystal has 4 neighbours at a mean 1.95 Å. A site of N, which in the perfect crystal has 4 neighbours at a mean 1.95 Å, is empty, with 1 Ga at 1.75 Å and 3 Ga at 1.92 to 1.95 Å from its middle. The host's other largest moves are Ga by 0.56 Å and Ga by 0.32 Å. The largest moments, in μB, are 0.16 on Ga, 0.16 on Ga, 0.13 on Ga and 0.10 on Ga.", "nearest_atoms_Å": ["As 0.00 0.88 1.20", "Ga 0.00 0.87 -1.11", "Ga -1.49 -1.87 -0.50", "Ga 1.49 -1.87 -0.50", "Ga 0.00 -0.77 -3.14", "Ga 0.00 -1.17 2.15", "Ga 1.79 1.98 2.08", "Ga -1.79 1.98 2.08"]}, "Bader_charges_and_volumes_in_HSE06": "As -1.03 e and 22.5 Å³", "elastic_dipole_eV": {"HSE06": [13.1, 21.3, 20.8, -6.2, 0.0, 0.0], "DD-r²SCAN": [13.3, 21.9, 21.1, -6.4, 0.0, 0.0], "r²SCAN": [12.9, 20.7, 20.2, -6.1, 0.0, 0.0]}, "relaxation_volume_Å3": {"HSE06": 14.8, "DD-r²SCAN": 14.4, "r²SCAN": 14.6}, "slopes_of_the_formation_energy": {"meV_per_%_of_biaxial_strain": {"(0 0 1)": {"HSE06": -245, "DD-r²SCAN": -249, "r²SCAN": -241}}, "meV_per_%_of_strain_under_uniaxial_stress": {"[1 0 0]": {"HSE06": -29, "DD-r²SCAN": -27, "r²SCAN": -29}, "[1 1 0], [0 1 0]": {"HSE06": -110, "DD-r²SCAN": -112, "r²SCAN": -107}}}}, {"charge": -1, "net_spin_μB": 0, "structure_in_HSE06": {"point_group_within_0.1_Å": "m", "in_words": "One As has 4 Ga at 2.27 to 2.34 Å, and lies 0.28 Å from a site of N, which in the perfect crystal has 4 neighbours at a mean 1.95 Å. A site of N, which in the perfect crystal has 4 neighbours at a mean 1.95 Å, is empty, with 4 Ga at 1.73 to 1.94 Å from its middle. The host's other largest moves are Ga by 0.65 Å and Ga by 0.33 Å.", "nearest_atoms_Å": ["As 0.00 0.86 1.17", "Ga 0.00 0.87 -1.17", "Ga -1.33 -1.89 -0.44", "Ga 1.33 -1.89 -0.44", "Ga 0.00 -0.68 -3.10", "Ga 0.00 -1.17 2.19", "Ga 1.77 1.98 2.09", "Ga -1.77 1.98 2.09"]}, "Bader_charges_and_volumes_in_HSE06": "As -1.03 e and 22.5 Å³", "elastic_dipole_eV": {"HSE06": [8.6, 24.0, 25.5, -9.0, 0.0, 0.0], "DD-r²SCAN": [8.6, 24.6, 25.9, -9.2, 0.0, 0.0], "r²SCAN": [8.1, 23.1, 24.7, -8.8, 0.0, 0.0]}, "relaxation_volume_Å3": {"HSE06": 15.6, "DD-r²SCAN": 15.1, "r²SCAN": 15.2}, "relaxation_volume_with_the_Fermi_level_at_the_conduction_band_Å3": {"HSE06": 9.4, "DD-r²SCAN": 9.1, "r²SCAN": 9.5}, "slopes_of_the_formation_energy": {"meV_per_%_of_biaxial_strain": {"(0 0 1)": {"HSE06": -204, "DD-r²SCAN": -206, "r²SCAN": -195}}, "meV_per_%_of_strain_under_uniaxial_stress": {"[1 0 0]": {"HSE06": 33, "DD-r²SCAN": 37, "r²SCAN": 33}, "[1 1 0], [0 1 0]": {"HSE06": -120, "DD-r²SCAN": -123, "r²SCAN": -115}}}}], "levels": [{"transition": "(+1/0)", "notes": ["These charges' lowest forms are different centres, on unlike sites, along unlike axes or with their parts exchanged. So this level and its shifts hold only if the defect can move from one to the other."], "above_the_valence_band_eV": {"HSE06": 2.72, "DD-r²SCAN": 2.89, "r²SCAN": 2.07}, "growth_of_its_distance_from_the_valence_band_meV_per_GPa": {"HSE06": -9, "DD-r²SCAN": -9, "r²SCAN": -10}, "growth_of_its_distance_from_the_conduction_band_meV_per_GPa": {"HSE06": 47, "DD-r²SCAN": 47, "r²SCAN": 46}}, {"transition": "(0/-1)", "above_the_valence_band_eV": {"HSE06": 2.83, "DD-r²SCAN": 3.12, "r²SCAN": 2.27}, "growth_of_its_distance_from_the_valence_band_meV_per_GPa": {"HSE06": 5, "DD-r²SCAN": 5, "r²SCAN": 3}, "growth_of_its_distance_from_the_conduction_band_meV_per_GPa": {"HSE06": 34, "DD-r²SCAN": 33, "r²SCAN": 32}}], "agreement_of_the_methods": "Each of the defect's volumes and slopes has 3 methods. Of the 19 that aren't close to zero, they agree on every sign, and their range is a median 4% of the largest size. They agree on the order of the charges' volumes.", "series_in_HSE06": {"hydrostatic_pressure": {"volume_change_%": [-1.5, 0.0, 1.5], "pressure_GPa": [3.09, 0.0, -2.88], "band_gap_eV": [3.341, 3.225, 3.11], "charge_+1": {"change_in_formation_energy_meV": [300, 0, -305], "the_same_at_the_conduction_band_meV": [416, 0, -420], "mean_distance_from_As_to_its_4_nearest_Ga_Å": [2.267, 2.276, 2.287], "mean_distance_from_an_empty_site_of_N_to_its_neighbours_Å": [1.956, 1.983, 2.01]}, "charge_0": {"change_in_formation_energy_meV": [274, 0, -278], "mean_distance_from_As_to_its_4_nearest_Ga_Å": [2.277, 2.286, 2.296], "mean_distance_from_an_empty_site_of_N_to_its_neighbours_Å": [1.861, 1.882, 1.903]}, "charge_-1": {"change_in_formation_energy_meV": [289, 0, -293], "mean_distance_from_As_to_its_4_nearest_Ga_Å": [2.288, 2.298, 2.309], "mean_distance_from_an_empty_site_of_N_to_its_neighbours_Å": [1.814, 1.83, 1.846]}, "(+1/0)_between_different_centres_above_the_valence_band_eV": [2.693, 2.718, 2.745], "(0/-1)_above_the_valence_band_eV": [2.848, 2.833, 2.819]}, "biaxial_strain_on_(0 0 1)": {"strain_%": [-2.0, -1.0, 0.0, 1.0, 2.0], "stress_GPa": [-9.77, -4.71, 0.0, 4.37, 8.4], "volume_change_per_unit_strain": 1.52, "band_gap_eV": [3.321, 3.282, 3.225, 3.094, 2.944], "rise_of_the_valence_top_beyond_its_mean_slope_meV": [15, 4, 0, 62, 137], "charge_+1": {"change_in_formation_energy_meV": [537, 275, 0, -230, -466], "the_same_at_the_conduction_band_meV": [633, 332, 0, -361, -747], "mean_distance_from_As_to_its_4_nearest_Ga_Å": [2.257, 2.266, 2.276, 2.287, 2.298], "mean_distance_from_an_empty_site_of_N_to_its_neighbours_Å": [1.942, 1.962, 1.983, 2.005, 2.028]}, "charge_0": {"change_in_formation_energy_meV": [431, 230, 0, -258, -543], "mean_distance_from_As_to_its_4_nearest_Ga_Å": [2.271, 2.278, 2.286, 2.295, 2.304], "mean_distance_from_an_empty_site_of_N_to_its_neighbours_Å": [1.839, 1.86, 1.882, 1.905, 1.929]}, "charge_-1": {"change_in_formation_energy_meV": [338, 187, 0, -278, -593], "mean_distance_from_As_to_its_4_nearest_Ga_Å": [2.283, 2.291, 2.298, 2.306, 2.315], "mean_distance_from_an_empty_site_of_N_to_its_neighbours_Å": [1.799, 1.814, 1.83, 1.847, 1.864]}, "(+1/0)_between_different_centres_above_the_valence_band_eV": [2.612, 2.673, 2.718, 2.69, 2.642], "(0/-1)_above_the_valence_band_eV": [2.74, 2.79, 2.833, 2.813, 2.783]}, "uniaxial_stress_along_[1 0 0]_unless_another_is_named": {"strain_%": [-1.0, 0.0, 1.0], "stress_GPa": [-3.15, 0.0, 3.02], "volume_change_per_unit_strain": 0.52, "band_gap_eV": [3.206, 3.225, 3.166], "rise_of_the_valence_top_beyond_its_mean_slope_meV": [39, 0, 36], "charge_+1": {"direction": ["[1 0 0]", null, "[1 1 0]"], "change_in_formation_energy_meV": [92, 0, -102], "the_same_at_the_conduction_band_meV": [74, 0, -161], "mean_distance_from_As_to_its_4_nearest_Ga_Å": [2.274, 2.276, 2.282], "mean_distance_from_an_empty_site_of_N_to_its_neighbours_Å": [1.98, 1.983, 1.994]}, "charge_0": {"direction": ["[1 0 0]", null, "[1 1 0]"], "change_in_formation_energy_meV": [23, 0, -115], "mean_distance_from_As_to_its_4_nearest_Ga_Å": [2.284, 2.286, 2.29], "mean_distance_from_an_empty_site_of_N_to_its_neighbours_Å": [1.874, 1.882, 1.89]}, "charge_-1": {"direction": ["[1 0 0]", null, "[1 1 0]"], "change_in_formation_energy_meV": [-76, 0, -160], "mean_distance_from_As_to_its_4_nearest_Ga_Å": [2.296, 2.298, 2.301], "mean_distance_from_an_empty_site_of_N_to_its_neighbours_Å": [1.826, 1.83, 1.836]}, "(+1/0)_between_different_centres_above_the_valence_band_eV": [2.649, 2.718, 2.705], "(0/-1)_above_the_valence_band_eV": [2.733, 2.833, 2.788]}}, "run_times": ["HSE06 relaxation and search for lower states of the perfect supercell, in the DFT code (300 atoms): 44 s on one H100.", "HSE06 relaxation and search for lower states, in the DFT code, 3 runs (299 atoms): 54 to 76 s each on one H200.", "HSE06 relaxations and searches for lower states under strain of the perfect supercell, in the DFT code, 4 runs (300 atoms): 83 to 145 s each on one H200.", "HSE06 relaxations and searches for lower states under strain, in the DFT code, 3 runs (299 atoms): 285 to 395 s each on one H200.", "DD-r²SCAN relaxation and search for lower states of the perfect supercell, in the DFT code (300 atoms): 58 s on one H200.", "DD-r²SCAN relaxation and search for lower states, in the DFT code, 3 runs (299 atoms): 76 to 99 s each on one H200.", "r²SCAN relaxation and search for lower states of the perfect supercell, in the DFT code (300 atoms): 103 s on 32 vCPUs (AMD EPYC).", "r²SCAN relaxation and search for lower states, in the DFT code, 3 runs (299 atoms): 146 to 656 s each on 32 vCPUs (AMD EPYC)."]}